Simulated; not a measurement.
{"material": "Fm-3m TaC(100) on R-3m CaCN₂(01-12)", "family": "metals on semiconductors and insulators", "design": {"substrate": "CaCN2", "film": "TaC", "fit": 1}, "method": "One abrupt interface between two stoichiometric slabs in vacuum, at 0 K, with the film strained to the substrate. Indices are on the axes of each space group's standard setting. Each crystal was relaxed beforehand in r²SCAN+rVV10 in VASP. The learned potential PET-MAD ranked its faces and endings, and with D3 chose the arrangement, and but for magnetic metals and some other magnets set the film's thinning and inner displacements and each slab's far face, which DFT holds as they are. r²SCAN+rVV10 in our DFT code (PAW, 480 eV, dipole correction) relaxed up to 6 Å on each side of the interface, and the same atoms of each slab alone, for up to three pairs of endings. The values are those of the pair with the highest work of separation less the cost of its two cuts, which is the potential's less what the bare slabs gain in DFT. Band edges are those of the unstrained bulk crystals in HSE06, plus any spin–orbit shift from r²SCAN in VASP, lined up by the atoms' potentials in each slab's middle, and followed to the interface along any field there.", "check_against_measurements": {"summary": "The barriers were compared with published measurements on 249 pairs, whatever face was measured and with a pair's two barriers related by its measured gap, and were 0.45 eV off for electrons and 0.53 for holes (root mean square), with the largest misses on wide gaps. Their differences between two substrates under one metal beat predicting none, though for electrons only narrowly without the gaps of over 5 eV, but those between two metals on one substrate didn't: they were 0.44 eV off against 0.38, though 70% of those measured at 0.2 eV or more had the right sign. The works were compared with those of 62 pairs, mostly from liquid drops on ceramics or glass and then raised by 28% (the median by which the solid metals' calculated surface energies exceed their liquids' measured surface tensions), and were 0.76 J/m² too high on average, most of all on nitrides, SiC and diamond, and their differences were worse than predicting none (1.04 against 0.54 J/m²). The dipole is unchecked. Where two metals' barriers were calculated to differ by 0.65 eV or more, the measured difference was typically a third of that, so a ranking of metals is the calculation's, and may not hold in real contacts. The 25 electron barriers that were calculated at 0.6 eV or less, with 1.5 eV or more for holes, were 0.5 eV too low on average. About a fifth of the library was added after this comparison: most of its magnets, ordered alloys and semimetals, every crystal of over 24 atoms, and those with Pr, Nd or a noble gas. Eleven electron barriers with those metals, seven of them Cr's, were then 0.77 eV off, or 0.43 without Cr on BN, which was 2.2 eV too low. Three more were stopped unfinished.", "properties": {"electron barrier": {"bar": "missed, with an error in a change of substrate of 0.63 eV, against a bar of 0.40 and 1.31 for predicting no change", "least_change_taken_as_resolved": "0.65 eV"}, "hole barrier": {"bar": "missed, with an error in a change of substrate of 0.80 eV, against a bar of 0.40 and 1.71 for predicting no change", "least_change_taken_as_resolved": "0.8 eV"}}, "failed": {"a barrier's change between two metals on one substrate": "an error of 0.44 eV, against a bar of 0.40 and 0.38 for predicting no change", "work of separation": "an error in a change of 1.04 J/m², against a bar of 0.45 and 0.54 for predicting no change"}}, "warnings": ["Nothing tests how far the two crystals would react in time, or whether this interface could be grown. Other faces, endings or oxygen contents can give very different values."], "caution": "Some of these results are doubtful; see the notes after them.", "substrate": {"formula": "CaCN2", "space_group": "R-3m", "lattice_lengths_A": [3.667, 3.667, 14.834], "face": "(01-12)", "cells_in_the_ending": 1, "outer_planes_before_relaxing": "N, CaC at 0.5 Å, N at 1.0 Å, N at 2.9 Å", "on_the_relaxed_bare_face": "each element's outermost atom lies at a depth of 0.0 Å for N, 0.4 Å for C and 0.4 Å for Ca", "hse06_gap_eV": 4.85, "r2scan_rvv10_gap_without_spin_orbit_coupling_eV": 3.92, "spin_orbit_coupling_included": false, "bare_ionisation_energy_eV": 5.4, "bare_electron_affinity_eV": 0.55}, "film": {"formula": "TaC", "space_group": "Fm-3m", "lattice_lengths_A": [4.455, 4.455, 4.455], "face": "(100)", "cells_in_the_ending": 1, "outer_planes_before_relaxing": "TaC, TaC at 2.2 Å", "on_the_relaxed_bare_face": "each element's outermost atom lies at a depth of 0.0 Å for C and 0.2 Å for Ta", "note": "The lattice lengths are the unstrained crystal's, and the bare levels the strained film's.", "bare_work_function_eV": 3.68}, "fit": "6 cells of TaC(100) on 3 of CaCN₂(01-12), with [011] along [20-2-1], in 59.2 Å² and 156 atoms; the film is strained by +3.7% and −4.2% in the plane and +0.2% along its normal", "values": {"electron_barrier_eV": 2.21, "hole_barrier_eV": 2.65, "work_of_separation_J_per_m2": 0.8, "shortest_distance_across_A": 2.35, "interface_dipole_eV": 0.93}, "standard_errors": {}, "definitions": {"electron_barrier_eV": "The substrate's conduction edge less the Fermi level.", "hole_barrier_eV": "The Fermi level less the substrate's valence edge.", "work_of_separation_J_per_m2": "The energy to part the interface into two relaxed slabs, with the film still strained.", "shortest_distance_across_A": "The shortest distance between an atom of the substrate and one of the film.", "interface_dipole_eV": "How far joining raises the film's levels against the substrate's, from where a common vacuum level puts them."}, "search": ["the learned potential PET-MAD, with D3's dispersion, relaxed 32 placings, and has a work of separation of 0.88 J/m² for this one", "CaCN₂ ends, before relaxing and in one cell of its face, in N, CaC at 0.5 Å, N at 1.0 Å, N at 2.9 Å", "TaC ends, before relaxing and in one cell of its face, in TaC, TaC at 2.2 Å"], "other_endings": [], "bonding": "shortest distance across 2.35 Å (Ta–N, the film's atom first); contacts within 1.17 times their covalent radii and 0.7 Å of both atoms' shortest: Ta–N 3.4 per nm² at 2.35–2.39 Å, C–Ca 1.7 per nm² at 2.85 Å, Ta–Ca 5.1 per nm² at 3.31–3.51 Å", "structure": {"cell_A": [[3.667, 5.379, 0.0], [-7.334, 5.379, 0.0], [0.0, 0.0, 46.08]], "symbols": "N Ca C N N Ca C N N Ca C N N Ca C N N Ca C N N Ca C N N Ca C N N Ca C N N Ca C N N Ca C N N Ca C N N Ca C N N Ca C N N Ca C N N Ca C N N Ca C N N Ca C N N Ca C N N Ca C N N Ca C N N Ca C N Ta C Ta C Ta C Ta C Ta C Ta C Ta C Ta C Ta C Ta C Ta C Ta C Ta C Ta C Ta C Ta C Ta C Ta C Ta C Ta C Ta C Ta C Ta C Ta C Ta C Ta C Ta C Ta C Ta C Ta C Ta C Ta C Ta C Ta C Ta C Ta C", "substrate_atoms": 84, "positions_from_the_learned_potential_A": [[-1.83, 7.06, 7.0], [-3.66, 8.53, 7.44], [-1.83, 5.9, 7.36], [-5.5, 4.72, 7.75], [-3.67, 8.34, 9.84], [-5.5, 4.52, 10.26], [-3.67, 7.21, 10.3], [0.0, 6.07, 10.76], [-5.5, 4.2, 12.72], [-3.67, 5.76, 13.2], [-1.83, 8.45, 13.2], [-1.83, 7.32, 13.69], [-3.67, 5.45, 15.64], [-1.83, 7.01, 16.12], [-3.67, 9.7, 16.12], [-3.67, 3.19, 16.61], [-1.83, 6.7, 18.56], [-3.67, 8.26, 19.04], [-1.83, 5.57, 19.04], [-5.5, 4.44, 19.53], [-3.67, 7.95, 21.54], [-5.51, 4.16, 21.94], [-3.66, 6.83, 22.02], [0.02, 5.77, 22.5], [-1.82, 9.06, 24.5], [-3.7, 5.42, 24.88], [-1.84, 7.98, 25.05], [-1.86, 6.86, 25.58], [-5.5, 7.06, 7.0], [0.0, 3.15, 7.44], [-5.5, 5.9, 7.36], [1.84, 4.72, 7.75], [-0.0, 2.97, 9.84], [1.84, 4.52, 10.26], [0.0, 1.83, 10.3], [-3.67, 6.07, 10.76], [1.83, 4.2, 12.72], [0.0, 0.38, 13.2], [1.83, 3.07, 13.2], [-5.5, 7.32, 13.69], [0.0, 0.07, 15.64], [-5.5, 7.01, 16.12], [-0.0, 4.32, 16.12], [-3.67, 8.57, 16.61], [-5.5, 6.7, 18.56], [0.0, 2.88, 19.04], [-5.5, 5.57, 19.04], [1.83, 4.44, 19.53], [-0.01, 2.57, 21.53], [1.82, 4.15, 21.95], [-0.02, 1.44, 22.01], [-3.65, 5.69, 22.49], [1.75, 3.94, 24.48], [3.66, 5.38, 24.86], [1.78, 2.72, 24.72], [-5.51, 6.91, 24.92], [-1.83, 1.68, 7.0], [-3.66, 3.15, 7.44], [1.84, 5.9, 7.36], [-1.83, 4.72, 7.75], [-3.67, 2.97, 9.84], [-1.83, 4.52, 10.26], [0.0, 7.21, 10.3], [0.0, 0.7, 10.76], [-1.83, 4.2, 12.72], [0.0, 5.76, 13.2], [-1.83, 3.07, 13.2], [-1.83, 1.94, 13.69], [0.0, 5.45, 15.64], [-1.83, 1.63, 16.12], [-3.67, 4.32, 16.12], [-0.0, 3.19, 16.61], [1.83, 6.7, 18.56], [-3.67, 2.88, 19.04], [1.83, 5.57, 19.04], [-1.83, 4.44, 19.53], [0.01, 8.01, 21.5], [-1.81, 4.19, 21.93], [0.02, 6.89, 21.99], [-0.03, 0.3, 22.48], [-1.76, 3.92, 24.39], [0.09, 5.59, 24.85], [-1.62, 2.87, 24.98], [-1.5, 1.79, 25.58], [-2.15, 8.67, 38.86], [-1.84, 6.43, 39.08], [-4.29, 8.22, 36.73], [-2.15, 8.67, 36.8], [-2.15, 8.67, 34.55], [-6.12, 5.53, 34.55], [-4.29, 8.22, 32.31], [-2.15, 8.67, 32.36], [-2.15, 8.62, 30.17], [-4.31, 8.24, 30.1], [-4.3, 8.23, 28.05], [-2.15, 8.7, 27.86], [0.29, 6.88, 38.86], [0.6, 4.64, 39.08], [-1.85, 6.43, 36.73], [0.29, 6.88, 36.8], [0.29, 6.88, 34.55], [-3.68, 3.74, 34.55], [-1.84, 6.43, 32.3], [0.29, 6.88, 32.34], [0.29, 6.87, 30.13], [-1.84, 6.42, 30.05], [-1.83, 6.47, 27.85], [0.28, 6.87, 27.81], [2.74, 5.09, 38.86], [-4.29, 8.22, 39.08], [0.6, 4.64, 36.73], [2.74, 5.09, 36.8], [2.74, 5.09, 34.55], [-1.23, 1.95, 34.55], [0.6, 4.64, 32.32], [2.74, 5.09, 32.34], [2.74, 5.15, 30.14], [0.61, 4.63, 30.1], [0.6, 4.59, 28.06], [2.75, 5.06, 27.75], [-3.98, 5.98, 38.86], [-3.68, 3.74, 39.08], [-6.12, 5.54, 36.73], [-3.99, 5.98, 36.8], [-3.98, 5.98, 34.55], [-4.29, 8.22, 34.55], [-6.12, 5.54, 32.32], [-3.98, 5.98, 32.35], [-3.94, 5.99, 30.15], [-6.11, 5.52, 30.11], [-6.1, 5.54, 28.07], [-3.99, 5.97, 27.77], [-1.54, 4.19, 38.86], [-1.23, 1.95, 39.08], [-3.68, 3.74, 36.73], [-1.54, 4.19, 36.8], [-1.54, 4.19, 34.55], [-1.85, 6.43, 34.55], [-3.68, 3.74, 32.32], [-1.54, 4.19, 32.34], [-1.54, 4.19, 30.13], [-3.68, 3.74, 30.1], [-3.68, 3.74, 28.06], [-1.53, 4.2, 27.75], [0.91, 2.4, 38.86], [-6.12, 5.53, 39.08], [-1.23, 1.95, 36.73], [0.9, 2.4, 36.8], [0.9, 2.4, 34.55], [0.6, 4.64, 34.55], [-1.24, 1.95, 32.3], [0.9, 2.4, 32.36], [0.86, 2.38, 30.16], [-1.25, 1.96, 30.05], [-1.24, 1.93, 27.83], [0.91, 2.4, 27.84]], "relaxed_positions_A": [[-1.83, 7.06, 7.0], [-3.66, 8.53, 7.44], [-1.83, 5.9, 7.36], [-5.5, 4.72, 7.75], [-3.67, 8.34, 9.84], [-5.5, 4.52, 10.26], [-3.67, 7.21, 10.3], [0.0, 6.07, 10.76], [-5.5, 4.2, 12.72], [-3.67, 5.76, 13.2], [-1.83, 8.45, 13.2], [-1.83, 7.32, 13.69], [-3.67, 5.45, 15.64], [-1.83, 7.01, 16.12], [-3.67, 9.7, 16.12], [-3.67, 3.19, 16.61], [-1.83, 6.7, 18.56], [-3.67, 8.26, 19.04], [-1.83, 5.57, 19.04], [-5.5, 4.44, 19.53], [-3.66, 7.95, 21.49], [-5.5, 4.15, 21.96], [-3.66, 6.82, 21.96], [0.03, 5.75, 22.43], [-1.83, 9.11, 24.42], [-3.69, 5.44, 24.87], [-1.85, 8.0, 24.93], [-1.86, 6.87, 25.44], [-5.5, 7.06, 7.0], [0.0, 3.15, 7.44], [-5.5, 5.9, 7.36], [1.84, 4.72, 7.75], [-0.0, 2.97, 9.84], [1.84, 4.52, 10.26], [0.0, 1.83, 10.3], [-3.67, 6.07, 10.76], [1.83, 4.2, 12.72], [0.0, 0.38, 13.2], [1.83, 3.07, 13.2], [-5.5, 7.32, 13.69], [0.0, 0.07, 15.64], [-5.5, 7.01, 16.12], [0.0, 4.32, 16.12], [-3.67, 8.57, 16.61], [-5.5, 6.7, 18.56], [0.0, 2.88, 19.04], [-5.5, 5.57, 19.04], [1.83, 4.44, 19.53], [-0.01, 2.56, 21.48], [1.82, 4.11, 21.96], [-0.03, 1.42, 21.94], [-3.64, 5.68, 22.42], [1.74, 3.95, 24.41], [3.64, 5.39, 24.83], [1.78, 2.73, 24.61], [-5.51, 6.91, 24.78], [-1.83, 1.68, 7.0], [-3.66, 3.15, 7.44], [1.84, 5.9, 7.36], [-1.83, 4.72, 7.75], [-3.67, 2.97, 9.84], [-1.83, 4.52, 10.26], [0.0, 7.21, 10.3], [0.0, 0.7, 10.76], [-1.83, 4.2, 12.72], [0.0, 5.76, 13.2], [-1.83, 3.07, 13.2], [-1.83, 1.94, 13.69], [0.0, 5.45, 15.64], [-1.83, 1.63, 16.12], [-3.67, 4.32, 16.12], [0.0, 3.19, 16.61], [1.83, 6.7, 18.56], [-3.67, 2.88, 19.04], [1.83, 5.57, 19.04], [-1.83, 4.44, 19.53], [0.01, 8.0, 21.47], [-1.81, 4.17, 21.95], [0.02, 6.88, 21.94], [-0.04, 0.29, 22.4], [-1.77, 3.95, 24.34], [0.08, 5.62, 24.83], [-1.63, 2.86, 24.88], [-1.52, 1.77, 25.44], [-2.15, 8.65, 38.76], [-1.84, 6.41, 38.99], [-4.29, 8.2, 36.63], [-2.15, 8.65, 36.7], [-2.15, 8.65, 34.45], [-6.12, 5.51, 34.45], [-4.29, 8.2, 32.18], [-2.15, 8.65, 32.26], [-2.14, 8.64, 30.04], [-4.29, 8.21, 29.99], [-4.3, 8.2, 27.94], [-2.14, 8.66, 27.77], [0.3, 6.86, 38.76], [0.6, 4.62, 38.99], [-1.84, 6.41, 36.63], [0.3, 6.86, 36.7], [0.3, 6.86, 34.45], [-3.67, 3.72, 34.45], [-1.85, 6.42, 32.19], [0.3, 6.86, 32.25], [0.3, 6.84, 30.01], [-1.83, 6.41, 29.97], [-1.85, 6.48, 27.8], [0.29, 6.86, 27.74], [2.74, 5.07, 38.76], [-4.29, 8.2, 38.99], [0.6, 4.62, 36.63], [2.74, 5.06, 36.7], [2.74, 5.06, 34.45], [-1.23, 1.93, 34.45], [0.61, 4.62, 32.18], [2.74, 5.06, 32.25], [2.74, 5.1, 30.03], [0.6, 4.61, 29.98], [0.6, 4.57, 27.93], [2.76, 5.04, 27.65], [-3.98, 5.96, 38.76], [-3.67, 3.72, 38.99], [-6.12, 5.51, 36.63], [-3.98, 5.96, 36.7], [-3.98, 5.96, 34.45], [-4.29, 8.2, 34.45], [-6.12, 5.51, 32.19], [-3.98, 5.96, 32.25], [-3.95, 5.96, 30.04], [-6.11, 5.51, 30.0], [-6.09, 5.52, 27.95], [-3.99, 5.96, 27.66], [-1.54, 4.17, 38.76], [-1.23, 1.93, 38.99], [-3.68, 3.72, 36.63], [-1.54, 4.17, 36.7], [-1.54, 4.17, 34.45], [-1.84, 6.41, 34.45], [-3.67, 3.72, 32.19], [-1.53, 4.17, 32.25], [-1.54, 4.16, 30.02], [-3.67, 3.71, 29.99], [-3.67, 3.72, 27.94], [-1.53, 4.17, 27.68], [0.91, 2.38, 38.76], [-6.12, 5.51, 38.99], [-1.23, 1.93, 36.63], [0.91, 2.37, 36.7], [0.91, 2.37, 34.45], [0.6, 4.62, 34.45], [-1.23, 1.92, 32.19], [0.91, 2.38, 32.25], [0.89, 2.36, 30.04], [-1.24, 1.93, 29.96], [-1.23, 1.88, 27.77], [0.91, 2.37, 27.75]], "largest_force_eV_per_A": 0.077}, "notes_on_the_results": {"known_limit": "Against measurements of liquid metals on crystals with a gap, this method's works of separation did worse than predicting no change. They are those of ideal, clean faces, and can be many times the measured ones, above all on diamond, SiC and nitrides. Our DFT code often warns that a k-mesh, which is shifted off Γ, lacks the crystal's symmetry. For 107 bulk crystals with that warning, the HSE06 gaps were within 0.1 eV of VASP's. Its effect on the slabs is untested. "}, "run_times": ["structure search with the learned potential PET-MAD and D3 (156 atoms): 351 s on 16 vCPUs (AMD EPYC).", "r²SCAN+rVV10 potentials and edges of a bulk crystal in our DFT code (4 atoms): 5 s on 16 vCPUs (AMD EPYC).", "HSE06 band edges of a bulk crystal in our DFT code (4 atoms): 8 s on 16 vCPUs (Intel Xeon).", "r²SCAN+rVV10 relaxation of a slab in our DFT code, 3 runs (72 to 156 atoms): 144 to 785 s each on 16 vCPUs (Intel Xeon).", "r²SCAN+rVV10 single point of a slab in our DFT code, 3 runs (72 to 156 atoms): 97 to 743 s each on 16 vCPUs (Intel Xeon)."]}